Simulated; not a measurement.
{"material": "Fd-3m YNi₂(100) on Pnma Ca₂Sn(001)", "family": "metals on semiconductors and insulators", "design": {"substrate": "Ca2Sn", "film": "YNi2", "fit": 1}, "method": "One abrupt interface between two stoichiometric slabs in vacuum, at 0 K, with the film strained to the substrate. Indices are on the axes of each space group's standard setting. Each crystal was relaxed beforehand in r²SCAN+rVV10 in VASP. The learned potential PET-MAD ranked its faces and endings, and with D3 chose the arrangement, and but for magnetic metals and some other magnets set the film's thinning and inner displacements and each slab's far face, which DFT holds as they are. r²SCAN+rVV10 in our DFT code (PAW, 480 eV, dipole correction) relaxed up to 6 Å on each side of the interface, and the same atoms of each slab alone, for up to three pairs of endings. The values are those of the pair with the highest work of separation less the cost of its two cuts, which is the potential's less what the bare slabs gain in DFT. Band edges are those of the unstrained bulk crystals in HSE06, plus any spin–orbit shift from r²SCAN in VASP, lined up by the atoms' potentials in each slab's middle, and followed to the interface along any field there.", "check_against_measurements": {"summary": "The barriers were compared with published measurements on 249 pairs, whatever face was measured and with a pair's two barriers related by its measured gap, and were 0.45 eV off for electrons and 0.53 for holes (root mean square), with the largest misses on wide gaps. Their differences between two substrates under one metal beat predicting none, though for electrons only narrowly without the gaps of over 5 eV, but those between two metals on one substrate didn't: they were 0.44 eV off against 0.38, though 70% of those measured at 0.2 eV or more had the right sign. The works were compared with those of 62 pairs, mostly from liquid drops on ceramics or glass and then raised by 28% (the median by which the solid metals' calculated surface energies exceed their liquids' measured surface tensions), and were 0.76 J/m² too high on average, most of all on nitrides, SiC and diamond, and their differences were worse than predicting none (1.04 against 0.54 J/m²). The dipole is unchecked. Where two metals' barriers were calculated to differ by 0.65 eV or more, the measured difference was typically a third of that, so a ranking of metals is the calculation's, and may not hold in real contacts. The 25 electron barriers that were calculated at 0.6 eV or less, with 1.5 eV or more for holes, were 0.5 eV too low on average. About a fifth of the library was added after this comparison: most of its magnets, ordered alloys and semimetals, every crystal of over 24 atoms, and those with Pr, Nd or a noble gas. Eleven electron barriers with those metals, seven of them Cr's, were then 0.77 eV off, or 0.43 without Cr on BN, which was 2.2 eV too low. Three more were stopped unfinished.", "properties": {"electron barrier": {"bar": "missed, with an error in a change of substrate of 0.63 eV, against a bar of 0.40 and 1.31 for predicting no change", "least_change_taken_as_resolved": "0.65 eV"}, "hole barrier": {"bar": "missed, with an error in a change of substrate of 0.80 eV, against a bar of 0.40 and 1.71 for predicting no change", "least_change_taken_as_resolved": "0.8 eV"}}, "failed": {"a barrier's change between two metals on one substrate": "an error of 0.44 eV, against a bar of 0.40 and 0.38 for predicting no change", "work of separation": "an error in a change of 1.04 J/m², against a bar of 0.45 and 0.54 for predicting no change"}}, "known_limit": "Against measurements of liquid metals on crystals with a gap, this method's works of separation did worse than predicting no change. They are those of ideal, clean faces, and can be many times the measured ones, above all on diamond, SiC and nitrides.", "warnings": ["Nothing tests how far the two crystals would react in time, or whether this interface could be grown. Other faces, endings or oxygen contents can give very different values."], "caution": "Some of these results are doubtful; see the notes after them.", "substrate": {"formula": "Ca2Sn", "space_group": "Pnma", "lattice_lengths_A": [7.907, 5.04, 9.531], "face": "(001)", "cells_in_the_ending": 1, "outer_planes_before_relaxing": "Ca, Sn at 0.7 Å, Ca at 1.1 Å, Ca at 2.4 Å", "on_the_relaxed_bare_face": "each element's outermost atom lies at a depth of 0.0 Å for Ca and 0.5 Å for Sn", "hse06_gap_eV": 0.38, "r2scan_rvv10_gap_without_spin_orbit_coupling_eV": 0.31, "spin_orbit_coupling_included": true, "bare_ionisation_energy_eV": 2.77, "bare_electron_affinity_eV": 2.39}, "film": {"formula": "YNi2", "space_group": "Fd-3m", "lattice_lengths_A": [7.101, 7.101, 7.101], "face": "(100)", "cells_in_the_ending": 1, "outer_planes_before_relaxing": "Ni₂, Y at 0.9 Å, Ni₂ at 1.8 Å, Y at 2.7 Å", "on_the_relaxed_bare_face": "each element's outermost atom lies at a depth of 0.0 Å for Ni and 0.3 Å for Y", "note": "The lattice lengths are the unstrained crystal's, and the bare levels the strained film's.", "bare_work_function_eV": 3.97}, "fit": "3 cells of YNi₂(100) on 2 of Ca₂Sn(001), with [011] along [010], in 79.7 Å² and 123 atoms; the film is strained by +5.0% and +0.4% in the plane and −2.5% along its normal", "values": {"electron_barrier_eV": 0.42, "hole_barrier_eV": -0.04, "work_of_separation_J_per_m2": 1.92, "shortest_distance_across_A": 2.49, "interface_dipole_eV": 1.16}, "standard_errors": {"electron_barrier_eV": 0.2, "hole_barrier_eV": 0.2, "interface_dipole_eV": 0.2}, "definitions": {"electron_barrier_eV": "The substrate's conduction edge less the Fermi level.", "hole_barrier_eV": "The Fermi level less the substrate's valence edge.", "work_of_separation_J_per_m2": "The energy to part the interface into two relaxed slabs, with the film still strained.", "shortest_distance_across_A": "The shortest distance between an atom of the substrate and one of the film.", "interface_dipole_eV": "How far joining raises the film's levels against the substrate's, from where a common vacuum level puts them.", "standard_errors": "Rough allowances for tied endings, a field in a slab, charge in r²SCAN's bands or a semimetal's gap on the k-mesh. They aren't statistical, and leave out the method's own error."}, "search": ["the learned potential PET-MAD, with D3's dispersion, relaxed 32 placings of 2 pairs of endings, and has a work of separation of 2.07 J/m² for this one", "Ca₂Sn ends, before relaxing and in one cell of its face, in Ca, Sn at 0.7 Å, Ca at 1.1 Å, Ca at 2.4 Å", "YNi₂ ends, before relaxing and in one cell of its face, in Ni₂, Y at 0.9 Å, Ni₂ at 1.8 Å, Y at 2.7 Å"], "other_endings": ["in the same DFT with YNi₂ ending in Y, Ni₂ at 0.9 Å, Y at 1.8 Å, Ni₂ at 2.7 Å, which ranks 0.48 J/m² behind: electron barrier 0.09 eV, hole barrier 0.29 eV, dipole +0.56 eV and work of separation 1.43 J/m², with a bare work function of 3.04 eV for YNi₂ and Ni–Sn nearest across (its joined cell's furthest atom, of Ca, moved 2.41 Å; less sure, for charge in r²SCAN's own bands and a rearranged joined cell)"], "bonding": "shortest distance across 2.49 Å (Ni–Sn, the film's atom first); contacts within 1.17 times their covalent radii and 0.7 Å of both atoms' shortest: Ni–Sn 5.0 per nm² at 2.49–2.79 Å, Ni–Ca 13.8 per nm² at 2.64–3.29 Å, Y–Ca 3.8 per nm² at 3.08–3.96 Å", "structure": {"cell_A": [[5.04, 0.0, 0.0], [0.0, 15.814, 0.0], [0.0, 0.0, 48.0]], "symbols": "Ca Sn Ca Ca Sn Ca Ca Sn Ca Ca Sn Ca Ca Sn Ca Ca Sn Ca Ca Sn Ca Ca Sn Ca Ca Sn Ca Ca Sn Ca Ca Sn Ca Ca Sn Ca Ca Sn Ca Ca Sn Ca Ca Sn Ca Ca Sn Ca Ca Sn Ca Ca Sn Ca Ca Sn Ca Ca Sn Ca Y Ni Ni Y Ni Ni Y Ni Ni Y Ni Ni Y Ni Ni Y Ni Ni Y Ni Ni Y Ni Ni Y Ni Ni Y Ni Ni Y Ni Ni Y Ni Ni Y Ni Ni Y Ni Ni Y Ni Ni Y Ni Ni Y Ni Ni Y Ni Ni Y Ni Ni Y Ni Ni Y Ni Ni", "substrate_atoms": 60, "positions_from_the_learned_potential_A": [[3.78, 3.78, 6.58], [1.26, 2.05, 7.14], [1.25, 6.81, 7.28], [3.78, 1.15, 8.74], [3.77, 5.93, 9.04], [1.26, 3.79, 9.83], [1.26, 7.76, 11.03], [3.78, 1.98, 11.78], [3.78, 5.2, 12.14], [1.26, 2.71, 13.5], [1.26, 5.93, 13.86], [3.78, 0.18, 14.57], [3.78, 4.13, 15.83], [1.26, 1.97, 16.54], [1.26, 6.67, 16.91], [3.78, 1.24, 18.26], [3.78, 5.93, 18.63], [1.26, 3.77, 19.34], [1.26, 7.73, 20.6], [3.78, 1.98, 21.31], [3.78, 5.2, 21.67], [1.26, 2.71, 23.03], [1.26, 5.93, 23.39], [3.79, 0.2, 24.07], [3.78, 4.09, 25.36], [1.25, 2.05, 26.08], [1.25, 6.53, 26.54], [3.77, 1.16, 27.84], [3.77, 5.61, 28.31], [1.25, 3.23, 29.17], [3.78, 11.69, 6.58], [1.26, 9.96, 7.14], [1.25, 14.72, 7.28], [3.78, 9.06, 8.74], [3.77, 13.83, 9.04], [1.26, 11.69, 9.83], [1.26, 15.67, 11.03], [3.78, 9.89, 11.78], [3.78, 13.1, 12.14], [1.26, 10.62, 13.5], [1.26, 13.83, 13.86], [3.78, 8.09, 14.57], [3.78, 12.04, 15.83], [1.26, 9.88, 16.54], [1.26, 14.57, 16.91], [3.78, 9.15, 18.26], [3.78, 13.84, 18.63], [1.26, 11.68, 19.34], [1.26, 15.64, 20.6], [3.78, 9.89, 21.31], [3.78, 13.1, 21.67], [1.26, 10.62, 23.03], [1.26, 13.83, 23.39], [3.78, 8.08, 24.14], [3.79, 11.99, 25.31], [1.25, 9.73, 26.03], [1.26, 14.77, 26.34], [3.77, 9.09, 27.98], [3.79, 13.77, 27.98], [1.27, 12.0, 28.41], [3.76, 13.43, 41.42], [1.23, 14.75, 40.42], [1.24, 12.1, 40.42], [3.75, 0.25, 39.66], [4.97, 13.43, 38.85], [2.53, 13.43, 38.85], [1.23, 0.26, 37.91], [3.75, 12.11, 37.09], [3.75, 14.75, 37.1], [1.23, 13.43, 36.26], [2.49, 0.25, 35.37], [5.01, 0.25, 35.37], [3.75, 13.51, 34.47], [1.23, 14.75, 33.6], [1.23, 12.1, 33.66], [3.75, 0.28, 32.72], [5.02, 13.37, 31.94], [2.49, 13.36, 31.94], [1.23, 15.61, 30.53], [3.77, 12.08, 30.22], [3.75, 14.67, 30.3], [3.76, 8.16, 41.42], [1.23, 9.48, 40.42], [1.24, 6.83, 40.42], [3.75, 10.79, 39.66], [4.97, 8.16, 38.85], [2.53, 8.16, 38.85], [1.23, 10.8, 37.91], [3.75, 6.84, 37.09], [3.75, 9.48, 37.1], [1.23, 8.16, 36.26], [2.49, 10.8, 35.37], [5.01, 10.8, 35.37], [3.75, 8.1, 34.52], [1.23, 9.5, 33.73], [1.24, 6.8, 33.65], [3.76, 10.87, 32.89], [5.0, 8.2, 32.09], [2.51, 8.2, 32.09], [1.24, 10.51, 31.09], [3.76, 7.25, 30.28], [3.76, 9.64, 30.57], [3.76, 2.89, 41.42], [1.23, 4.21, 40.42], [1.24, 1.56, 40.42], [3.75, 5.52, 39.66], [4.97, 2.89, 38.85], [2.53, 2.89, 38.85], [1.23, 5.53, 37.91], [3.75, 1.57, 37.09], [3.75, 4.21, 37.1], [1.23, 2.89, 36.26], [2.49, 5.52, 35.37], [5.01, 5.52, 35.37], [3.76, 2.91, 34.46], [1.23, 4.22, 33.65], [1.24, 1.55, 33.66], [3.76, 5.49, 32.61], [0.02, 2.88, 31.97], [2.45, 2.89, 31.98], [1.24, 6.36, 30.47], [3.75, 1.57, 30.46], [3.76, 4.05, 30.31]], "relaxed_positions_A": [[3.78, 3.78, 6.58], [1.26, 2.05, 7.14], [1.25, 6.81, 7.28], [3.78, 1.15, 8.74], [3.77, 5.93, 9.04], [1.26, 3.79, 9.83], [1.26, 7.76, 11.03], [3.78, 1.98, 11.78], [3.78, 5.2, 12.14], [1.26, 2.71, 13.5], [1.26, 5.93, 13.86], [3.78, 0.18, 14.57], [3.78, 4.13, 15.83], [1.26, 1.97, 16.54], [1.26, 6.67, 16.91], [3.78, 1.24, 18.26], [3.78, 5.93, 18.63], [1.26, 3.77, 19.34], [1.26, 7.73, 20.6], [3.78, 1.98, 21.31], [3.78, 5.2, 21.67], [1.26, 2.71, 23.03], [1.26, 5.93, 23.39], [3.78, 0.19, 24.06], [3.78, 4.08, 25.36], [1.25, 2.04, 26.07], [1.25, 6.54, 26.54], [3.77, 1.14, 27.84], [3.77, 5.63, 28.32], [1.25, 3.23, 29.15], [3.78, 11.69, 6.58], [1.26, 9.96, 7.14], [1.25, 14.72, 7.28], [3.78, 9.06, 8.74], [3.77, 13.83, 9.04], [1.26, 11.69, 9.83], [1.26, 15.67, 11.03], [3.78, 9.89, 11.78], [3.78, 13.1, 12.14], [1.26, 10.62, 13.5], [1.26, 13.83, 13.86], [3.78, 8.09, 14.57], [3.78, 12.04, 15.83], [1.26, 9.88, 16.54], [1.26, 14.57, 16.91], [3.78, 9.15, 18.26], [3.78, 13.84, 18.63], [1.26, 11.68, 19.34], [1.26, 15.64, 20.6], [3.78, 9.89, 21.31], [3.78, 13.1, 21.67], [1.26, 10.62, 23.03], [1.26, 13.83, 23.39], [3.78, 8.09, 24.13], [3.78, 11.98, 25.3], [1.26, 9.74, 26.04], [1.26, 14.75, 26.34], [3.78, 9.09, 27.99], [3.79, 13.75, 27.99], [1.27, 11.98, 28.4], [3.76, 13.43, 41.43], [1.24, 14.76, 40.44], [1.24, 12.11, 40.43], [3.76, 0.25, 39.68], [4.98, 13.44, 38.86], [2.53, 13.44, 38.86], [1.24, 0.26, 37.93], [3.76, 12.12, 37.11], [3.76, 14.75, 37.11], [1.24, 13.44, 36.27], [2.5, 0.26, 35.39], [5.02, 0.26, 35.39], [3.76, 13.52, 34.5], [1.24, 14.75, 33.61], [1.24, 12.13, 33.67], [3.76, 0.29, 32.74], [5.02, 13.38, 31.95], [2.49, 13.38, 31.95], [1.24, 15.63, 30.57], [3.76, 12.08, 30.22], [3.75, 14.67, 30.31], [3.76, 8.16, 41.43], [1.24, 9.49, 40.44], [1.24, 6.84, 40.43], [3.76, 10.8, 39.68], [4.98, 8.16, 38.86], [2.53, 8.17, 38.86], [1.24, 10.8, 37.93], [3.76, 6.85, 37.11], [3.76, 9.48, 37.11], [1.24, 8.17, 36.27], [2.5, 10.8, 35.39], [5.02, 10.8, 35.39], [3.76, 8.1, 34.54], [1.24, 9.49, 33.74], [1.24, 6.8, 33.67], [3.75, 10.88, 32.92], [5.0, 8.2, 32.1], [2.52, 8.2, 32.1], [1.23, 10.53, 31.12], [3.76, 7.24, 30.31], [3.75, 9.66, 30.58], [3.76, 2.89, 41.43], [1.24, 4.22, 40.44], [1.24, 1.57, 40.43], [3.76, 5.52, 39.68], [4.98, 2.89, 38.86], [2.53, 2.89, 38.86], [1.24, 5.53, 37.93], [3.76, 1.57, 37.11], [3.76, 4.21, 37.11], [1.24, 2.9, 36.27], [2.5, 5.53, 35.39], [5.02, 5.53, 35.39], [3.76, 2.92, 34.49], [1.24, 4.23, 33.66], [1.24, 1.57, 33.65], [3.76, 5.49, 32.64], [0.02, 2.89, 31.97], [2.46, 2.9, 31.97], [1.24, 6.36, 30.49], [3.76, 1.57, 30.45], [3.76, 4.04, 30.3]], "largest_force_eV_per_A": 0.052}, "notes_on_the_results": {"warnings": ["The Fermi level has reached r²SCAN's own valence band, whose carriers hold it back, so the barriers are less sure. The edges are read just behind the relaxed atoms.", "A negative barrier's size isn't reliable, since the edges were corrected after the charge had settled, and the k-mesh misses the band's extremum. It means that there is little or no barrier, and that the other is about the gap."]}, "run_times": ["structure search with the learned potential PET-MAD and D3 (123 atoms): 284 s on 16 vCPUs (AMD EPYC).", "r²SCAN+rVV10 potentials and edges of a bulk crystal in our DFT code (12 atoms): 7 s on 16 vCPUs (AMD EPYC).", "HSE06 band edges of a bulk crystal in our DFT code (12 atoms): 13 s on 16 vCPUs (AMD EPYC).", "r²SCAN+rVV10 relaxation of a slab in our DFT code, 5 runs (60 to 123 atoms): 50 to 904 s each on 16 vCPUs (AMD EPYC, Intel Xeon).", "r²SCAN+rVV10 single point of a slab in our DFT code, 5 runs (60 to 123 atoms): 90 to 429 s each on 16 vCPUs (Intel Xeon)."]}